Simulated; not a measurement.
{"property": "nucleation of a metal on a surface: a small cluster, flat against heaped", "metal": "Mg", "atoms": 4, "substrate": "bare monoclinic HfO₂(-111)", "series": ["Mg clusters on bare monoclinic HfO₂(-111), by the number of atoms", "Clusters of 4 atoms on bare monoclinic HfO₂(-111), by the metal", "Clusters of 4 Mg atoms, by the substrate"], "slab": "The slab was cut from the bulk crystal, with 3 trilayers, of which the lowest is held. Its back is bare and relaxed. Its cell has 108 atoms.", "method": "Plane-wave PAW DFT, with a dipole correction, a 2×2 k-mesh and 0.03 eV of Gaussian smearing, from which the energies are extrapolated to none. r²SCAN+rVV10 (cutoff 570 eV) chose the structures. PBEsol (510 eV) and rev-vdW-DF2 (510 eV) relaxed those again wherever they give a value, with no wider search. All are on r²SCAN+rVV10's lattice. HSE06+D3(BJ) (510 eV) gives single points on r²SCAN+rVV10's structures. In the DFT code each final energy had a search for lower electronic states with collinear spins, which doesn't try every magnetic order. There is no spin–orbit, zero-point or thermal term, and no vibrations were calculated. The free atom is in each method's lowest state, which needn't be the real atom's.", "search": "The learned potentials PET-MAD-S v1.6.0 and PET-OMat-S v1.0.0 (with D3) and a third one relaxed 470 random, grown and altered starts, and any that split or came within 4.3 Å of its periodic image was dropped. r²SCAN+rVV10 at 450 eV on a 1×1 k-mesh shifted off Γ began to relax 29 of their low structures, and went on with 9, of which 4 had the full settings. A potential also chose some of the relaxations' steps, but every structure here ends on DFT's own forces (at most 0.06 eV/Å, or 0.08 in the other relaxed methods).", "definitions": "A cluster is heaped if an atom sits on top of others, or stands over 1.2 Å above one and clearly further from the slab, so an upright one counts. Any other is called flat, and can be tilted, puckered or even three-dimensional. Either may be a saddle. One under which a bond of the slab has parted counts apart, as reacted. Reactions, alloying and defects weren't searched for. But for their difference, the energies are of the lower of flat and heaped, and a positive binding is a gain.", "known_errors": "This method missed our own marks against measurements. In r²SCAN+rVV10, dimers' binding on metals had a median error of 47% (0.09 eV; always guessing the measured median gives 34%), too strong in 6 of 14, with the right sign in 10 of 11 changes over 0.1 eV. Lone atoms' binding, nearly all on metals, had a median error of 26% (0.53 eV; always guessing the measured median gives 15%), too strong in 21 of 26, with the right sign in 48 of 62 changes over 0.1 eV. Whether the flat cluster of six is the lower gave the observed wetting in 50 of 59 pairs, and wrongly said 'wets' in 9 and 'does not wet' in 0, while guessing that metals alone are wetted gets 50. No nitride, silica or passivated face was among these. A search of twice the effort from another seed, on 25 random pairs of this sort, ended over 0.1 eV lower for 8 of 129 structures and as much higher for 1 (by at most 1.2 eV, or 11% of that one's binding against free atoms). It found 6 forms that the first hadn't, and missed 3. With a denser mesh (and a metal one layer thicker) or a wider sheet, the binding per atom of 12 clusters of four against free atoms moved by at most 0.09 eV (2%). Heaped less flat moved by at most 0.11 eV (10% of its mean size), but for one case whose new search missed the lowest heap, by 2.0 eV.", "doubts": ["Some of these results are doubtful; see the notes after them."], "note": "Its flat form's atoms differ in height by 0.9 Å, so that form isn't a level layer.", "energies_eV": {"heaped less flat, for the whole cluster (positive if flat is lower)": {"r²SCAN+rVV10": 0.28, "PBEsol": 0.21, "rev-vdW-DF2": 0.33, "HSE06+D3(BJ)": 0.21}, "binding per atom, against lone adatoms": {"r²SCAN+rVV10": 0.27, "PBEsol": 0.27, "rev-vdW-DF2": 0.17, "HSE06+D3(BJ)": 0.23}, "binding of the last atom, against a lone adatom": {"r²SCAN+rVV10": 0.26, "PBEsol": 0.27, "rev-vdW-DF2": 0.21}, "energy per atom over the bulk metal": {"r²SCAN+rVV10": 0.56, "PBEsol": 0.6, "rev-vdW-DF2": 0.44}, "binding per atom, against free atoms": {"r²SCAN+rVV10": 1.26, "PBEsol": 1.12, "rev-vdW-DF2": 0.94, "HSE06+D3(BJ)": 1.21}, "binding against two clusters, of 2 and 2 atoms": {"r²SCAN+rVV10": 0.77, "PBEsol": 0.94, "rev-vdW-DF2": 0.85, "HSE06+D3(BJ)": 0.9}}, "agreement_on_the_sign": {"heaped less flat, for the whole cluster (positive if flat is lower)": "all 4 methods agree", "binding per atom, against lone adatoms": "all 4 methods agree"}, "structures_in_r²SCAN+rVV10": {"surface_cell_ang": [[11.87, 0.0], [-4.94, 11.03]], "flat": {"shape": "planar", "raised_atoms": 0, "distances_between_neighbours_ang": [2.92, 2.97, 3.34], "each_atom's_nearest_in_the_slab_ang": ["O 1.94", "O 2.06, O 2.31", "O 2.41", "O 1.96, O 2.23"], "heights_over_the_clean_slab's_highest_atom_but_H_ang": [1.82, 0.95, 1.44, 1.07], "largest_move_of_a_slab_atom_but_H_ang": 0.32, "atoms'_Hirshfeld_moments_muB": [0.4, -0.1, 0.0, 0.0], "moment_of_the_cell_muB": 0.0, "highest_filled_and_lowest_empty_level_on_the_mesh_from_the_vacuum_eV": [-3.26, -2.76], "binding_within_the_cluster_lifted_off_and_frozen_eV": 0.48, "binding_of_that_frozen_cluster_to_the_slab_eV": 4.54, "distance_to_its_periodic_image_ang": 6.9, "atoms_from_its_middle_ang": ["Mg 3.12 0.12 0.50", "Mg -2.26 2.29 -0.37", "Mg 0.23 0.12 0.12", "Mg -1.08 -2.53 -0.25"], "nearest_slab_atoms_ang": ["O 3.62 0.71 -1.28", "O -2.68 -2.98 -1.29", "O -2.13 4.14 -1.28", "O 0.04 -3.88 -1.63", "O -2.27 1.89 -2.64", "O 0.97 -0.37 -2.12", "Hf -1.66 -3.87 -2.90", "Hf -4.28 1.24 -2.40", "Hf -1.09 0.10 -2.64", "Hf -0.95 3.50 -2.87", "O -0.70 -1.93 -3.25", "O -4.87 3.44 -1.85", "Hf 1.93 1.63 -2.16", "Hf 1.37 -2.37 -2.44"]}, "heaped": {"shape": "three-dimensional", "raised_atoms": 1, "distances_between_neighbours_ang": [2.87, 2.94, 2.94, 3.02, 3.26], "each_atom's_nearest_in_the_slab_ang": ["O 2.05, O 2.29", "O 1.96", "Hf 4.74", "O 2.19"], "heights_over_the_clean_slab's_highest_atom_but_H_ang": [0.99, 1.33, 3.36, 1.43], "largest_move_of_a_slab_atom_but_H_ang": 0.31, "atoms'_Hirshfeld_moments_muB": [-0.1, 0.0, -0.1, 0.2], "moment_of_the_cell_muB": 0.0, "highest_filled_and_lowest_empty_level_on_the_mesh_from_the_vacuum_eV": [-3.95, -2.96], "binding_within_the_cluster_lifted_off_and_frozen_eV": 1.33, "binding_of_that_frozen_cluster_to_the_slab_eV": 3.41, "distance_to_its_periodic_image_ang": 8.6, "atoms_from_its_middle_ang": ["Mg -0.67 1.98 -0.79", "Mg -0.56 -1.99 -0.45", "Mg -0.47 0.24 1.58", "Mg 1.70 -0.22 -0.34"], "nearest_slab_atoms_ang": ["O -1.31 -3.27 -1.73", "O -0.66 3.79 -1.74", "O 2.38 -0.79 -2.35", "O -0.83 1.53 -3.03", "O -1.65 -0.89 -3.01", "Hf 0.50 3.13 -3.33", "Hf 0.34 -0.28 -3.06", "Hf 3.42 1.25 -2.64", "Hf -2.84 0.87 -2.92", "O -3.39 3.02 -2.32", "Hf -2.92 -2.49 -2.77"]}}, "states_in_HSE06+D3(BJ)": {"flat": {"moment_of_the_cell_muB": 0.0, "highest_filled_and_lowest_empty_level_on_the_mesh_from_the_vacuum_eV": [-3.24, -2.55]}, "heaped": {"moment_of_the_cell_muB": 0.0, "highest_filled_and_lowest_empty_level_on_the_mesh_from_the_vacuum_eV": [-3.98, -2.72]}, "clean slab": {"band_edges_from_the_vacuum_on_a_2x2_mesh_through_Gamma_eV": [-7.52, -1.91]}, "D3's_part_of_heaped_less_flat_which_can_jump_with_coordination_eV": 0.15}, "lone_adatom": {"binding_against_the_free_atom_eV": {"r²SCAN+rVV10": 0.99, "PBEsol": 0.85, "rev-vdW-DF2": 0.77, "HSE06+D3(BJ)": 0.98}, "in_r²SCAN+rVV10": {"each_atom's_nearest_in_the_slab_ang": ["O 1.98"], "heights_over_the_clean_slab's_highest_atom_but_H_ang": [1.23], "largest_move_of_a_slab_atom_but_H_ang": 0.27, "bader_charge_e": 0.5, "atoms'_Hirshfeld_moments_muB": [0.0], "moment_of_the_cell_muB": 0.0, "highest_filled_and_lowest_empty_level_on_the_mesh_from_the_vacuum_eV": [-4.23, -2.4]}}, "free_atom's_unpaired_electrons": {"r²SCAN+rVV10": 0.0, "PBEsol": 0.0, "rev-vdW-DF2": 0.0, "HSE06+D3(BJ)": 0.0}, "bulk_metal_cohesive_energy_eV": {"r²SCAN+rVV10": 1.82, "PBEsol": 1.72, "rev-vdW-DF2": 1.37}, "clean_slab_in_r²SCAN+rVV10": {"band_edges_from_the_vacuum_on_a_2x2_mesh_through_Gamma_eV": [-6.84, -2.35]}, "other_runs": "Those of the lone adatom, the clean slab and the other references are in this pair's record of two atoms, and each smaller cluster's in its own.", "notes_on_the_results": {"doubts": ["With 1 Mg a reacted structure lies lower in r²SCAN+rVV10, so the intact ones that the energies use are only metastable."]}, "run_times": ["relaxations with a learned potential, and not DFT, 5 runs (112 atoms): 2 to 24 s each on one shared H100.", "search for a cluster's structures on the learned potential PET-MAD-S v1.6.0 (112 atoms): 641 s on 8 vCPUs (Intel Xeon).", "search for a cluster's structures on the learned potential PET-OMat-S v1.0.0 (112 atoms): 552 s on 8 vCPUs (Intel Xeon).", "r²SCAN+rVV10 points of a first look at a cluster, in the DFT code, 7 runs (112 atoms): 600 to 1,442 s each on 8 vCPUs (AMD EPYC 9755, Intel Xeon).", "r²SCAN+rVV10 points of a first look at a cluster (first steps chosen on PET-MAD-S v1.6.0, corrected to them), in the DFT code, 11 runs (112 atoms): 238 to 1,052 s each on 8 vCPUs (AMD EPYC, AMD EPYC 9755, Intel Xeon).", "r²SCAN+rVV10 points of a first look at a cluster (first steps chosen on PET-OMat-S v1.0.0, corrected to them), in the DFT code, 11 runs (112 atoms): 395 to 966 s each on 8 vCPUs (AMD EPYC 9755, Intel Xeon).", "r²SCAN+rVV10 points that relax a cluster (first steps chosen on PET-MAD-S v1.6.0, corrected to them), in the DFT code, 4 runs (112 atoms): 1,005 to 1,927 s each on 8 vCPUs (AMD EPYC 9755, Intel Xeon).", "r²SCAN+rVV10 points that relax a cluster, in the DFT code, 4 runs (112 atoms): 367 to 858 s each on 8 vCPUs (AMD EPYC, AMD EPYC 9755, Intel Xeon).", "r²SCAN+rVV10 points that relax a cluster (first steps chosen on PET-OMat-S v1.0.0, corrected to them), in the DFT code (112 atoms): 621 s on 8 vCPUs (AMD EPYC 9755).", "r²SCAN+rVV10 points that relax a cluster, with the search for lower states (first steps chosen on PET-MAD-S v1.6.0, corrected to them), in the DFT code (112 atoms): 1,660 s on 16 vCPUs (AMD EPYC).", "r²SCAN+rVV10 points that relax a cluster, with the search for lower states, in the DFT code, 2 runs (112 atoms): 1,733 to 2,894 s each on 16 vCPUs (AMD EPYC, Intel Xeon).", "r²SCAN+rVV10 points that relax a cluster, with the search for lower states (first steps chosen on PET-OMat-S v1.0.0, corrected to them), in the DFT code (112 atoms): 2,070 s on 16 vCPUs (Intel Xeon 6975P-C).", "PBEsol points that relax a cluster, with the search for lower states (first steps chosen on PET-MAD-S v1.6.0, corrected to them), in the DFT code (112 atoms): 1,240 s on 16 vCPUs (AMD EPYC).", "rev-vdW-DF2 points that relax a cluster, with the search for lower states (first steps chosen on PET-MAD-S v1.6.0, corrected to them), in the DFT code (112 atoms): 1,604 s on 16 vCPUs (Intel Xeon 6975P-C).", "HSE06+D3(BJ) single point, with no result as it ran out of memory: 3,526 s on 32 vCPUs (Intel Xeon).", "HSE06+D3(BJ) single point of a cluster on its slab, with the search for lower states, in the DFT code, 2 runs (112 atoms): 140 to 157 s each on one H100.", "r²SCAN+rVV10 single points of a cluster lifted off its slab, with the search for lower states, in the DFT code, 2 runs (4 atoms): 247 to 317 s each on 8 vCPUs (AMD EPYC, Intel Xeon).", "PBEsol points that relax a cluster, with the search for lower states, in the DFT code (112 atoms): 681 s on 16 vCPUs (Intel Xeon 6975P-C).", "rev-vdW-DF2 points that relax a cluster, with the search for lower states, in the DFT code (112 atoms): 1,232 s on 16 vCPUs (AMD EPYC 9755)."]}